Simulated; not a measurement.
{"reaction": "WH2Cp2 + CH3CH2OH → WH(CH3CH2O)Cp2 + H2", "what": "Protolysis in the gas: the CH3CH2O of CH3CH2OH takes the place of H on W, and that leaves with its H.", "abbreviations": {"Cp": "cyclopentadienyl, C5H5"}, "about": "One reaction of two uncharged molecules in the gas. The first is a precursor for atomic layer or chemical vapour deposition, a fragment of one or the product of its earlier exchanges, and the other a co-reactant, etchant, by-product or radical that it may meet. Such reactions run where doses overlap, and are only analogues of those on a surface. The reaction was listed by rule, so the same pair may react faster in another way, and its molecules may never have been made. Each is taken as a monomer, though some, such as BH3 and many of Al's, dimerise. Formulas show which atoms are joined, and no multiple bonds.", "method": {"program": "PySCF 2.15.1, in Gaussian basis sets with density fitting. Elements beyond Kr have scalar-relativistic core potentials, and lighter ones no relativity.", "search": "The learned potential OrbMol-v2 searched each molecule's shapes, conformers and spins. It sought the path from random guesses with the bonds half made, and by drawing the free molecules together, and followed each saddle down on both sides. Isomers of one complex are taken to interconvert freely.", "structures": "The lowest few forms of each molecule and the lowest path's saddles were relaxed in ωB97X-D3(BJ), in def2-TZVP with def2-SVP on C and H. So were that path's intermediates, and the reactants' complex and the deepest one where the potential binds them by over 34 kJ/mol, in one whole spin. That functional also gave the harmonic vibrations (by finite differences), the dipoles, the Mayer bond orders and the Hirshfeld charges, whose free atoms are spherical, spin-restricted Hartree–Fock ones.", "energies": "Single points on those structures in def2-TZVPD, with no counterpoise correction. ωB97M-V is the main method, and each molecule has the spin that is lowest in it. Open shells are unrestricted, and so is a singlet saddle, pair's complex or molecule with a partly filled d shell, where ωB97X-D3(BJ) finds that lower. Those states were tested for stability only in that functional, from which the others start. The d⁰ molecules of Cr, Ru and Os were tested too, unless a doubt says otherwise, but are taken as open shells only where all four functionals prefer that by 8 kJ/mol or more, since exact exchange favours it. Other singlet molecules are restricted and untested. r²SCAN has no exact exchange, and usually puts barriers too low. Spin–orbit coupling is left out, but for the levels of free O, OH and halogen atoms, which are from separate first-order PBE0 runs in our DFT code.", "thermal_terms": "Ideal gases at 1 bar, of rigid rotors with unscaled harmonic vibrations, each in one conformer. The entropy of modes under about 100 cm⁻¹ is damped by Grimme's formula. All the methods share these terms.", "rates": "Transition-state theory from the free reactants over each saddle, with Eckart's tunnelling. That is in series with their meeting, as hard spheres 5 Å across, and with the products' parting, by detailed balance with such a meeting (or for a single product, with its falling apart at kT/h). They're forward rates, in the limit of high pressure, with any complex in a steady state. An error of 10 kJ/mol changes one eightfold at 300 °C. The shared entropies' error can be tenfold too, and isn't in the spread."}, "known_errors": ["Against measurements on small molecules, ωB97M-V missed three of our five marks. Its reaction enthalpies are off by 7 kJ/mol on average (8%) in 27 cases with no transition metal, which passed, and by 20 (24%) in 14 with one, which missed. Its 16 rates of abstraction are off threefold on average, which passed. Its 12 other rates are off twentyfold, and their changes between like cases by 106%, which missed. The worst are its only two of transition metals: Ti(NMe2)4 with NH3 is ten million times too slow, for no known reason, and Fe(CO)4 with H2, which changes spin, 20,000 times too fast. Its 20 activation energies are off by 7 kJ/mol (42%), which missed. In that order CCSD(T), which lacks that Ti case, is off by 6%, 16%, elevenfold, eightfold and 21%. Four more cases have no calculated rate. Nearly all the rates are of silanes and germanes, and none is of Mo, W, Ru, Rh or Ir, nor of an exchange between centres, a silylation, an addition to an oxo or a transfer of O.", "In 47 random cases with a rate, most of them small, a separate search from other random starts gave one over ten times higher in 1 (2%), by 300,000 times, and over ten times lower in 2.", "DFT refines only the potential's lowest saddle for a stage, unless that fails. "], "molecules": {"WH2Cp2": {"spin": "singlet", "reacting_bonds": ["W–H 1.70 Å, order 0.90"], "charges_e": ["W +0.17"], "dipole_D": 1.55, "symmetry_number": 2}, "CH3CH2OH": {"spin": "singlet", "reacting_bonds": ["H–O 0.96 Å, order 0.98"], "dipole_D": 1.66, "symmetry_number": 1}, "WH(CH3CH2O)Cp2": {"spin": "singlet", "reacting_bonds": ["W–O 2.03 Å, order 0.85"], "charges_e": ["W +0.33"], "dipole_D": 2.39, "symmetry_number": 1}, "H2": {"spin": "singlet", "reacting_bonds": ["H–H 0.76 Å, order 1.00"], "dipole_D": 0.0, "symmetry_number": 2}}, "reaction_enthalpy_at_298_K_kJ_mol": {"ωB97M-V": 13.2, "PW6B95-D3(BJ)": 10.2, "PBE0-D3(BJ)": 19.4, "r²SCAN-D4": -0.3, "range": "19.7 kJ/mol, 183% of their mean size", "signs": "too near zero to tell"}, "of_which_zero_point_kJ_mol": -19.4, "reaction_entropy_at_298_K_J_mol_K": -54.9, "ωB97M-V_reaction_free_energy_at_1_bar_kJ_mol": {"100 °C": 34.2, "200 °C": 40.0, "300 °C": 45.7, "400 °C": 51.1}, "paths": [{"whole_spin": "singlet", "tries": 224, "path": "The lowest found. A lower one may exist.", "stages": [{"saddle_between": "the reactants' complex and the products' complex, by descents in DFT", "imaginary_mode_cm-1": "1368i", "enthalpy_over_the_free_reactants_at_298_K_kJ_mol": {"ωB97M-V": 227.7, "PW6B95-D3(BJ)": 220.4, "PBE0-D3(BJ)": 219.2, "r²SCAN-D4": 201.7, "range": "26.0 kJ/mol, 12% of their mean size", "signs": "agree"}, "of_which_zero_point_kJ_mol": -13.0, "entropy_at_298_K_J_mol_K": -161.6, "parting": ["W–H 2.39 Å, order 0.38", "H–O 1.23 Å, order 0.37"], "forming": ["W–O 2.58 Å, order 0.32", "H–H 0.98 Å, order 0.56"], "other_bonds_between_the_two": ["W–H 2.41 Å, order 0.12"], "charge_on_the_first_reactants_atoms_e": 0.25, "structure_Å": "W 0.00 0.00 0.00; C 0.39 1.76 -1.32; H 0.78 2.72 -0.98; C -0.99 1.37 -1.43; H -1.84 2.00 -1.18; C -1.07 0.07 -2.03; H -1.96 -0.50 -2.27; C 0.27 -0.32 -2.32; H 0.58 -1.30 -2.68; C 1.16 0.69 -1.89; H 2.25 0.64 -1.96; C 0.39 0.05 2.28; H 1.36 -0.11 2.73; C -0.61 -0.94 2.09; H -0.48 -2.00 2.30; C -1.74 -0.36 1.47; H -2.66 -0.88 1.21; C -1.46 1.04 1.30; H -2.17 1.79 0.97; C -0.13 1.30 1.78; H 0.36 2.27 1.88; H 1.63 0.17 0.33; H -0.61 -2.31 -0.09; C 3.16 -3.68 0.03; H 3.83 -4.02 0.84; H 3.78 -3.44 -0.84; H 2.50 -4.52 -0.25; C 2.34 -2.47 0.46; H 3.03 -1.65 0.77; H 1.75 -2.74 1.37; O 1.50 -2.02 -0.56; H 0.34 -2.36 -0.33"}], "lowest_complexes_found": [{"what": "the reactants' complex", "enthalpy_over_the_free_reactants_at_298_K_kJ_mol": {"ωB97M-V": -31.4, "PW6B95-D3(BJ)": -29.2, "PBE0-D3(BJ)": -31.7, "r²SCAN-D4": -30.0, "range": "2.5 kJ/mol, 8% of their mean size", "signs": "agree"}, "entropy_at_298_K_J_mol_K": -146.5, "parting": ["W–H 1.71 Å, order 0.87", "H–O 0.98 Å, order 0.92"], "forming": ["W–O 3.70 Å, order 0.00", "H–H 1.91 Å, order 0.03"], "charge_on_the_first_reactants_atoms_e": 0.07}]}], "rates": {"°C": [100, 200, 300, 400], "log10_rate_constant_cm3_per_molecule_and_s": {"ωB97M-V": [-46.2, -39.6, -35.3, -32.2], "PW6B95-D3(BJ)": [-45.1, -38.8, -34.6, -31.6], "PBE0-D3(BJ)": [-45.0, -38.7, -34.5, -31.5], "r²SCAN-D4": [-42.5, -36.7, -32.9, -30.1], "range": [3.7, 2.9, 2.4, 2.1]}, "ωB97M-V_log10_chance_per_collision": [-36.7, -30.2, -25.9, -22.8], "ωB97M-V_limited_at_300_°C_by": "a saddle", "ωB97M-V_tunnelling_factor_at_the_highest_saddle": [4.8, 2.3, 1.7, 1.5]}, "run_times": ["search over shapes, conformers and spins, with the learned potential OrbMol-v2, 3 runs (2 to 23 atoms): 12 to 240 s each on 4 vCPUs (AMD EPYC, Intel Xeon).", "ωB97X-D3(BJ) relaxations and vibrations, and single points in four functionals, in PySCF (23 atoms): 2,770 s on 8 vCPUs (Intel Xeon).", "ωB97X-D3(BJ) relaxations and vibrations, and single points in four functionals, in PySCF, 2 runs (2 to 9 atoms): 8 to 112 s each on 4 vCPUs (AMD EPYC, Intel Xeon).", "search over shapes, conformers and spins, with the learned potential OrbMol-v2 (30 atoms): 250 s on 16 vCPUs (AMD EPYC).", "ωB97X-D3(BJ) relaxations and vibrations, and single points in four functionals, in PySCF (30 atoms): 5,734 s on 16 vCPUs (AMD EPYC).", "search for a reaction's path, with the learned potential OrbMol-v2, 2 runs (32 atoms): 3,016 to 3,123 s each on 16 vCPUs (AMD EPYC).", "ωB97X-D3(BJ) saddle search and vibrations, and single points in four functionals, in PySCF (32 atoms): 10,604 s on 16 vCPUs (AMD EPYC).", "ωB97X-D3(BJ) relaxation of a complex, its vibrations, and single points in four functionals, in PySCF (32 atoms): 4,552 s on 16 vCPUs (AMD EPYC)."]}